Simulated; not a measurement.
{"property": "energy of slip along a plane", "host": "BeTe", "host_structure": "zinc-blende", "slip": "slip by 1/2[1 -1 0] on (1 1 1), in the glide set", "series": ["The slip by 1/2[1 -1 0] on (1 1 1), in the glide set in zinc-blende crystals", "Slip in zinc-blende BeTe"], "definition": "It's the generalised stacking-fault energy: the excess over the perfect crystal, for each unit of area, as the crystal above a plane slips on that below. Its highest value is the unstable fault energy, and isn't a dislocation's Peierls barrier. On the straight path the atoms and the cell relax only along the normal. Its second half mirrors its first. On the free path they also relax sideways, at right angles to the vector. No atom relaxes along the vector, and the plane keeps its smallest cell, so a lower route may exist.", "method": "r²SCAN, with plane waves and PAW, in a leaning periodic cell of 14 atoms with no vacuum, and one slip plane in its 23 Å. The learned potential PET-MAD mapped 165 shifts, up to 1.4 Å to either side of the straight path. Its lowest route gave the free path's starts. The plane waves faded out smoothly about a cutoff of 300 eV, with Gaussian smearing of 0.05 eV, and energies are taken to zero width. It was relaxed on 7×7×1 k-points, and its energy is on 12×12×1. The DFT code's search for lower electronic states ran on each final structure, and included magnetic ones. HSE06, PBEsol and LDA repeated the highest points as single points on r²SCAN's structures, at 300, 300 and 300 eV. The structures were scaled by 0.991 for PBEsol and 0.982 for LDA, which brings the pure host to that functional's own volume. HSE06 took the coarser mesh, and its energies add r²SCAN's change from that to the finer one. There is no spin–orbit coupling, and no vibration or temperature. Neighbours are listed out to 2.99 Å, or to 1.22 times the nearest one's distance if that is more.", "known_errors": "The energy of slip hasn't been checked against measurements. Cells half as long again moved six curves' tops by 0.3% on average. A search on a wider grid, with about four times the points, found no lower unbroken path for any of 20 curves drawn at random.", "geometry_r2SCAN": {"vector_in_the_printed_cells_ang": [2.001, -3.465, 0.0], "its_length_ang": 4.001, "gap_between_the_atomic_planes_ang": 0.817}, "straight_path": {"highest_energy_mJ_per_m2": {"r2SCAN": 2668, "HSE06": 2739, "PBEsol": 2772, "LDA": 2886}, "agreement": "The methods agree on the sign. They span 218, or 8% of their mean size.", "its_share_of_the_vector": 0.5, "steepest_slope_r2SCAN_GPa": 23.93, "curve_r2SCAN": {"share_of_the_vector": [0.071, 0.143, 0.214, 0.286, 0.357, 0.429, 0.5], "energy_mJ_per_m2": [264, 888, 1535, 2039, 2391, 2599, 2668], "restoring_stress_GPa": [17.45, 23.93, 20.39, 14.93, 9.75, 4.81, 0.0], "expansion_along_the_normal_ang": [0.06, 0.22, 0.4, 0.54, 0.64, 0.7, 0.72], "gap_on_the_mesh_eV": [1.97, 1.27, 0.8, 0.5, 0.31, 0.19, 0.13], "shortest_distance_across_the_plane_ang": ["Te–Be 2.26", "Te–Be 2.15", "Te–Be 2.10", "Te–Be 2.09", "Te–Be 2.08", "Te–Be 2.08", "Te–Be 2.08"]}, "at_the_highest_point_r2SCAN": {"on_the_coarser_mesh_mJ_per_m2": 2675, "nearest_inequivalent_atoms": [{"element": "Te", "height_ang": -4.07, "neighbours_ang": "1 Be at 2.431, 3 Be at 2.450", "bader_charge_e": -1.55}, {"element": "Be", "height_ang": -3.26, "neighbours_ang": "1 Te at 2.394, 3 Te at 2.450", "bader_charge_e": 1.57}, {"element": "Te", "height_ang": -0.86, "neighbours_ang": "1 Be at 2.076, 1 Be at 2.394", "bader_charge_e": -1.48}, {"element": "Be", "height_ang": 0.86, "neighbours_ang": "1 Te at 2.076, 1 Te at 2.347", "bader_charge_e": 1.54}, {"element": "Te", "height_ang": 3.21, "neighbours_ang": "1 Be at 2.347, 3 Be at 2.454", "bader_charge_e": -1.64}, {"element": "Be", "height_ang": 4.04, "neighbours_ang": "1 Te at 2.429, 3 Te at 2.454", "bader_charge_e": 1.56}], "cell_ang": [[4.001, 0.0, 0.0], [2.0, 3.465, 0.0], [-1.0, -0.577, 23.587]], "atoms_ang": ["Be 2.000 1.155 0.572", "Te 2.000 1.155 3.001", "Be 4.001 2.310 3.834", "Te 4.001 2.310 6.265", "Be 0.000 0.000 7.080", "Te 0.000 0.000 9.474", "Be 5.001 2.887 11.199", "Te 5.001 2.887 13.547", "Be 1.000 0.577 14.374", "Te 1.000 0.577 16.803", "Be 3.001 1.732 17.636", "Te 3.001 1.732 20.065", "Be 5.001 2.887 20.897", "Te 5.001 2.887 23.327"]}}, "free_path": {"highest_energy_mJ_per_m2": {"r2SCAN": 841, "HSE06": 873, "PBEsol": 919, "LDA": 962}, "agreement": "The methods agree on the sign. They span 121, or 13% of their mean size.", "its_share_of_the_vector": 0.25, "curve_r2SCAN": {"share_of_the_vector": [0.071, 0.143, 0.214, 0.25, 0.286, 0.357, 0.429, 0.5, 0.571, 0.643, 0.714, 0.786, 0.857, 0.929], "energy_mJ_per_m2": [236, 619, 818, 841, 819, 626, 256, 27.7, 256, 626, 819, 818, 619, 236], "restoring_stress_GPa": [13.85, 10.85, 3.26, 0.04, -3.16, -10.48, -13.4, 0.0, 13.4, 10.48, 3.16, -3.26, -10.85, -13.85], "expansion_along_the_normal_ang": [0.06, 0.16, 0.22, 0.24, 0.23, 0.18, 0.09, 0.05, 0.09, 0.18, 0.23, 0.22, 0.16, 0.06], "move_to_the_side_ang": [-0.08, -0.28, -0.5, -0.6, -0.7, -0.9, -1.11, -1.15, -1.11, -0.9, -0.7, -0.5, -0.28, -0.08], "gap_on_the_mesh_eV": [1.95, 1.39, 1.25, 1.26, 1.31, 1.49, 2.02, 2.51, 2.02, 1.49, 1.31, 1.25, 1.39, 1.95], "shortest_distance_across_the_plane_ang": ["Te–Be 2.30", "Te–Be 2.27", "Te–Be 2.29", "Te–Be 2.30", "Te–Be 2.29", "Te–Be 2.28", "Te–Be 2.30", "Te–Be 2.45", "Te–Be 2.30", "Te–Be 2.28", "Te–Be 2.29", "Te–Be 2.29", "Te–Be 2.27", "Te–Be 2.30"]}, "at_the_highest_point_r2SCAN": {"on_the_coarser_mesh_mJ_per_m2": 847, "nearest_inequivalent_atoms": [{"element": "Te", "height_ang": -3.81, "neighbours_ang": "1 Be at 2.442, 1 Be at 2.447, 2 Be at 2.453", "bader_charge_e": -1.56}, {"element": "Be", "height_ang": -2.99, "neighbours_ang": "1 Te at 2.429, 1 Te at 2.447, 2 Te at 2.453", "bader_charge_e": 1.56}, {"element": "Te", "height_ang": -0.56, "neighbours_ang": "2 Be at 2.297, 1 Be at 2.429", "bader_charge_e": -1.57}, {"element": "Be", "height_ang": 0.56, "neighbours_ang": "2 Te at 2.297, 1 Te at 2.400", "bader_charge_e": 1.58}, {"element": "Te", "height_ang": 2.96, "neighbours_ang": "1 Be at 2.400, 1 Be at 2.448, 2 Be at 2.454", "bader_charge_e": -1.58}, {"element": "Be", "height_ang": 3.79, "neighbours_ang": "1 Te at 2.442, 1 Te at 2.448, 2 Te at 2.454", "bader_charge_e": 1.56}], "cell_ang": [[4.001, 0.0, 0.0], [2.0, 3.465, 0.0], [1.978, -0.013, 23.103]], "atoms_ang": ["Be 2.005 1.157 0.287", "Te 2.007 1.158 2.729", "Be 4.007 2.313 3.553", "Te 4.000 2.309 5.995", "Be 3.996 -0.003 6.814", "Te 3.978 -0.013 9.243", "Be 3.978 3.452 10.372", "Te 3.981 3.453 12.771", "Be 3.977 1.141 13.593", "Te 3.980 1.143 16.035", "Be 5.981 2.298 16.859", "Te 5.981 2.298 19.301", "Be 3.980 3.453 20.124", "Te 1.982 -0.011 22.566"]}}, "perfect_crystal_r2SCAN": {"space_group": "F-43m (216)", "unstrained_cell_to_which_the_indices_refer": {"a_ang": 5.658, "b_ang": 5.658, "c_ang": 5.658, "alpha": 90.0, "beta": 90.0, "gamma": 90.0}, "bulk_modulus_at_fixed_shape_and_sites_GPa": 59, "unstrained_gap_eV": 2.38, "atoms": [{"element": "Be", "neighbours_ang": "4 Te at 2.450", "bader_charge_e": 1.56}, {"element": "Te", "neighbours_ang": "4 Be at 2.450", "bader_charge_e": -1.56}]}, "run_times": ["r²SCAN relaxation of the perfect crystal, in the DFT code (2 atoms): 7 s on 8 vCPUs (AMD EPYC).", "a search of paths of slip on the learned potential PET-MAD (8 atoms): 30 s on 16 vCPUs (Intel Xeon).", "r²SCAN single points of the perfect crystal, in the DFT code (14 atoms): 32 s on 8 vCPUs (Intel Xeon).", "r²SCAN relaxations and single points along a slip, in the DFT code, 4 runs (14 atoms): 48 to 534 s each on 16 vCPUs (Intel Xeon, Intel Xeon 6975P-C).", "HSE06 single points on r²SCAN's structures, in the DFT code (14 atoms): 172 s on 16 vCPUs (Intel Xeon 6975P-C).", "PBEsol search for the perfect crystal's volume, in the DFT code (2 atoms): 5 s on 8 vCPUs (AMD EPYC).", "PBEsol single points on r²SCAN's structures, in the DFT code (14 atoms): 41 s on 16 vCPUs (Intel Xeon 6975P-C).", "LDA search for the perfect crystal's volume, in the DFT code (2 atoms): 4 s on 8 vCPUs (AMD EPYC).", "LDA single points on r²SCAN's structures, in the DFT code (14 atoms): 62 s on 16 vCPUs (Intel Xeon Platinum 8488C)."]}